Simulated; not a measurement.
{"material": "P4₂/mnm RuO₂(100) on I-42d CuInTe₂(110)", "family": "metals on semiconductors and insulators", "design": {"substrate": "CuInTe2", "film": "RuO2", "fit": 1}, "method": "One abrupt interface between two stoichiometric slabs in vacuum, at 0 K, with the film strained to the substrate. Indices are on the axes of each space group's standard setting. Each crystal was relaxed beforehand in r²SCAN+rVV10 in VASP. The learned potential PET-MAD ranked its faces and endings, and with D3 chose the arrangement, and but for magnetic metals and some other magnets set the film's thinning and inner displacements and each slab's far face, which DFT holds as they are. r²SCAN+rVV10 in our DFT code (PAW, 480 eV, dipole correction) relaxed up to 6 Å on each side of the interface, and the same atoms of each slab alone, for up to three pairs of endings. The values are those of the pair with the highest work of separation less the cost of its two cuts, which is the potential's less what the bare slabs gain in DFT. Band edges are those of the unstrained bulk crystals in HSE06, plus any spin–orbit shift from r²SCAN in VASP, lined up by the atoms' potentials in each slab's middle, and followed to the interface along any field there.", "check_against_measurements": {"summary": "The barriers were compared with published measurements on 249 pairs, whatever face was measured and with a pair's two barriers related by its measured gap, and were 0.45 eV off for electrons and 0.53 for holes (root mean square), with the largest misses on wide gaps. Their differences between two substrates under one metal beat predicting none, though for electrons only narrowly without the gaps of over 5 eV, but those between two metals on one substrate didn't: they were 0.44 eV off against 0.38, though 70% of those measured at 0.2 eV or more had the right sign. The works were compared with those of 62 pairs, mostly from liquid drops on ceramics or glass and then raised by 28% (the median by which the solid metals' calculated surface energies exceed their liquids' measured surface tensions), and were 0.76 J/m² too high on average, most of all on nitrides, SiC and diamond, and their differences were worse than predicting none (1.04 against 0.54 J/m²). The dipole is unchecked. Where two metals' barriers were calculated to differ by 0.65 eV or more, the measured difference was typically a third of that, so a ranking of metals is the calculation's, and may not hold in real contacts. The 25 electron barriers that were calculated at 0.6 eV or less, with 1.5 eV or more for holes, were 0.5 eV too low on average. About a fifth of the library was added after this comparison: most of its magnets, ordered alloys and semimetals, every crystal of over 24 atoms, and those with Pr, Nd or a noble gas. Eleven electron barriers with those metals, seven of them Cr's, were then 0.77 eV off, or 0.43 without Cr on BN, which was 2.2 eV too low. Three more were stopped unfinished.", "properties": {"electron barrier": {"bar": "missed, with an error in a change of substrate of 0.63 eV, against a bar of 0.40 and 1.31 for predicting no change", "least_change_taken_as_resolved": "0.65 eV"}, "hole barrier": {"bar": "missed, with an error in a change of substrate of 0.80 eV, against a bar of 0.40 and 1.71 for predicting no change", "least_change_taken_as_resolved": "0.8 eV"}}, "failed": {"a barrier's change between two metals on one substrate": "an error of 0.44 eV, against a bar of 0.40 and 0.38 for predicting no change", "work of separation": "an error in a change of 1.04 J/m², against a bar of 0.45 and 0.54 for predicting no change"}}, "known_limit": "Against measurements of liquid metals on crystals with a gap, this method's works of separation did worse than predicting no change. They are those of ideal, clean faces, and can be many times the measured ones, above all on diamond, SiC and nitrides. Our DFT code often warns that a k-mesh, which is shifted off Γ, lacks the crystal's symmetry. For 107 bulk crystals with that warning, the HSE06 gaps were within 0.1 eV of VASP's. Its effect on the slabs is untested.", "warnings": ["Nothing tests how far the two crystals would react in time, or whether this interface could be grown. Other faces, endings or oxygen contents can give very different values."], "caution": "Some of these results are doubtful; see the notes after them.", "substrate": {"formula": "CuInTe2", "space_group": "I-42d", "lattice_lengths_A": [6.209, 6.209, 12.407], "face": "(110)", "cells_in_the_ending": 1, "outer_planes_before_relaxing": "CuInTe, Te at 0.3 Å, CuInTe at 2.3 Å, Te at 2.5 Å", "on_the_relaxed_bare_face": "each element's outermost atom lies at a depth of 0.0 Å for Te, 0.9 Å for Cu and 0.9 Å for In", "hse06_gap_eV": 0.83, "r2scan_rvv10_gap_without_spin_orbit_coupling_eV": 0.46, "spin_orbit_coupling_included": true, "bare_ionisation_energy_eV": 5.0, "bare_electron_affinity_eV": 4.17}, "film": {"formula": "RuO2", "space_group": "P4_2/mnm", "lattice_lengths_A": [4.469, 4.469, 3.11], "face": "(100)", "cells_in_the_ending": 1, "outer_planes_before_relaxing": "O, Ru at 0.9 Å, O at 1.7 Å, O at 2.2 Å", "on_the_relaxed_bare_face": "each element's outermost atom lies at a depth of 0.0 Å for O and 0.9 Å for Ru", "note": "The lattice lengths are the unstrained crystal's, and the bare levels the strained film's.", "bare_work_function_eV": 5.8}, "fit": "4 cells of RuO₂(100) on 1 of CuInTe₂(110), with [01-2] along [1-11], in 54.5 Å² and 116 atoms; the film is strained by −0.3% and −1.8% in the plane and +1.5% along its normal", "values": {"electron_barrier_eV": 0.64, "hole_barrier_eV": 0.2, "work_of_separation_J_per_m2": 0.92, "shortest_distance_across_A": 1.94, "interface_dipole_eV": 0.99}, "standard_errors": {"electron_barrier_eV": 0.2, "hole_barrier_eV": 0.2, "interface_dipole_eV": 0.2}, "definitions": {"electron_barrier_eV": "The substrate's conduction edge less the Fermi level.", "hole_barrier_eV": "The Fermi level less the substrate's valence edge.", "work_of_separation_J_per_m2": "The energy to part the interface into two relaxed slabs, with the film still strained.", "shortest_distance_across_A": "The shortest distance between an atom of the substrate and one of the film.", "interface_dipole_eV": "How far joining raises the film's levels against the substrate's, from where a common vacuum level puts them.", "standard_errors": "Rough allowances for tied endings, a field in a slab, charge in r²SCAN's bands or a semimetal's gap on the k-mesh. They aren't statistical, and leave out the method's own error."}, "search": ["the learned potential PET-MAD, with D3's dispersion, relaxed 32 placings, and has a work of separation of 0.91 J/m² for this one", "CuInTe₂ ends, before relaxing and in one cell of its face, in CuInTe, Te at 0.3 Å, CuInTe at 2.3 Å, Te at 2.5 Å", "RuO₂ ends, before relaxing and in one cell of its face, in O, Ru at 0.9 Å, O at 1.7 Å, O at 2.2 Å"], "other_endings": [], "bonding": "shortest distance across 1.94 Å (O–Cu, the film's atom first); contacts within 1.17 times their covalent radii and 0.7 Å of both atoms' shortest: O–Cu 1.8 per nm² at 1.94 Å, O–In 1.8 per nm² at 2.10 Å, Ru–Te 3.7 per nm² at 2.83–2.84 Å", "structure": {"cell_A": [[7.6, 0.0, 0.0], [-2.527, 7.167, 0.0], [0.0, 0.0, 50.4]], "symbols": "Te Cu In Te Te Cu In Te Te Cu In Te Te Cu In Te Te Cu In Te Te Cu In Te Te Cu In Te Te Cu In Te Te Cu In Te Te Cu In Te Te Cu In Te O Ru O O Ru O O Ru O O Ru O O Ru O O Ru O O Ru O O Ru O O Ru O O Ru O O Ru O O Ru O O Ru O O Ru O O Ru O O Ru O O Ru O O Ru O O Ru O O Ru O O Ru O O Ru O O Ru O O Ru O", "substrate_atoms": 44, "positions_from_the_learned_potential_A": [[-0.02, 2.8, 6.79], [2.16, 3.86, 7.6], [7.07, 0.18, 7.61], [2.29, 6.18, 6.68], [3.76, 2.51, 9.01], [1.48, 7.07, 8.94], [-1.27, 3.65, 9.14], [-1.06, 6.42, 9.31], [2.63, 6.36, 11.16], [-2.52, 7.16, 11.29], [2.54, 3.55, 11.31], [-0.08, 2.56, 11.46], [-1.35, 6.15, 13.36], [6.34, 3.58, 13.51], [3.8, 0.0, 13.51], [3.89, 2.81, 13.66], [0.09, 2.81, 15.55], [2.54, 3.58, 15.7], [7.6, 0.0, 15.7], [2.45, 6.15, 15.85], [3.72, 2.56, 17.75], [3.8, 0.0, 17.9], [6.34, 3.58, 17.9], [-1.17, 6.39, 18.05], [2.63, 6.39, 19.94], [7.6, 0.0, 20.09], [2.54, 3.58, 20.09], [-0.08, 2.56, 20.24], [-1.35, 6.15, 22.14], [6.34, 3.58, 22.29], [3.8, 0.0, 22.29], [3.89, 2.81, 22.44], [0.07, 2.82, 24.35], [2.51, 3.59, 24.46], [7.59, 0.01, 24.47], [2.45, 6.15, 24.64], [3.76, 2.54, 26.43], [3.82, 0.01, 26.71], [6.33, 3.59, 26.73], [-1.14, 6.38, 26.77], [2.51, 6.44, 28.79], [5.02, 7.06, 28.66], [2.4, 3.74, 28.53], [-0.05, 2.46, 28.93], [4.87, 4.18, 43.72], [3.27, 4.59, 42.8], [3.97, 2.9, 41.96], [3.99, 5.61, 41.39], [-1.84, 5.42, 40.53], [2.46, 3.45, 39.66], [5.0, 4.35, 39.11], [3.23, 4.54, 38.25], [3.99, 2.94, 37.38], [3.99, 5.62, 36.86], [-1.84, 5.43, 35.98], [2.46, 3.46, 35.13], [4.99, 4.36, 34.57], [3.21, 4.54, 33.7], [3.97, 2.91, 32.91], [3.96, 5.58, 32.25], [-1.79, 5.5, 31.51], [2.53, 3.42, 30.58], [-0.19, 2.39, 43.72], [5.8, 2.8, 42.8], [6.51, 1.11, 41.96], [-1.08, 3.82, 41.39], [0.69, 3.63, 40.53], [4.99, 1.66, 39.66], [-0.07, 2.55, 39.11], [5.76, 2.74, 38.25], [6.52, 1.15, 37.38], [-1.07, 3.83, 36.86], [0.69, 3.64, 35.99], [4.99, 1.66, 35.14], [-0.07, 2.56, 34.57], [5.76, 2.73, 33.71], [6.49, 1.1, 32.85], [-1.12, 3.8, 32.26], [0.66, 3.67, 31.38], [4.87, 1.63, 30.6], [2.34, 5.97, 43.72], [0.74, 6.38, 42.8], [1.44, 4.69, 41.96], [3.98, 0.23, 41.39], [5.75, 0.05, 40.53], [-0.07, 5.24, 39.66], [2.46, 6.14, 39.11], [0.7, 6.33, 38.25], [1.46, 4.73, 37.38], [3.99, 0.25, 36.86], [5.76, 0.06, 35.99], [-0.07, 5.24, 35.14], [2.46, 6.14, 34.57], [0.7, 6.3, 33.72], [1.43, 4.68, 32.85], [3.96, 0.2, 32.27], [5.73, 0.07, 31.39], [-0.2, 5.19, 30.57], [2.34, 0.6, 43.72], [0.73, 1.01, 42.8], [-1.09, 6.48, 41.96], [1.45, 2.02, 41.39], [3.22, 1.84, 40.53], [5.0, 7.03, 39.66], [2.46, 0.76, 39.11], [0.69, 0.95, 38.25], [-1.07, 6.52, 37.38], [1.46, 2.04, 36.86], [3.22, 1.85, 35.98], [4.99, 7.04, 35.13], [2.45, 0.77, 34.57], [0.67, 0.95, 33.7], [-1.09, 6.5, 32.9], [1.42, 2.0, 32.24], [3.28, 1.9, 31.54], [5.02, 6.96, 30.56]], "relaxed_positions_A": [[-0.02, 2.8, 6.79], [2.16, 3.86, 7.6], [7.07, 0.18, 7.61], [2.29, 6.18, 6.68], [3.76, 2.51, 9.01], [1.48, 7.07, 8.94], [-1.27, 3.65, 9.14], [-1.06, 6.42, 9.31], [2.63, 6.36, 11.16], [-2.52, 7.16, 11.29], [2.54, 3.55, 11.31], [-0.08, 2.56, 11.46], [-1.35, 6.15, 13.36], [6.34, 3.58, 13.51], [3.8, 0.0, 13.51], [3.89, 2.81, 13.66], [0.09, 2.81, 15.55], [2.54, 3.58, 15.7], [7.6, 0.0, 15.7], [2.45, 6.15, 15.85], [3.72, 2.56, 17.75], [3.8, 0.0, 17.9], [6.34, 3.58, 17.9], [-1.17, 6.39, 18.05], [2.63, 6.39, 19.94], [7.6, 0.0, 20.09], [2.54, 3.58, 20.09], [-0.08, 2.56, 20.24], [-1.35, 6.15, 22.14], [6.34, 3.58, 22.29], [3.8, 0.0, 22.29], [3.89, 2.81, 22.44], [0.07, 2.8, 24.35], [2.5, 3.6, 24.44], [7.59, -0.01, 24.48], [2.44, 6.15, 24.65], [3.76, 2.55, 26.4], [3.8, 0.03, 26.68], [6.33, 3.6, 26.7], [-1.16, 6.39, 26.8], [2.41, 6.42, 28.82], [4.9, 7.08, 28.63], [2.4, 3.72, 28.5], [-0.08, 2.47, 28.95], [4.89, 4.18, 43.73], [3.28, 4.6, 42.81], [3.99, 2.9, 41.97], [4.0, 5.61, 41.4], [-1.83, 5.43, 40.54], [2.47, 3.45, 39.67], [5.01, 4.35, 39.12], [3.24, 4.54, 38.26], [4.0, 2.94, 37.39], [4.01, 5.63, 36.87], [-1.83, 5.44, 36.0], [2.48, 3.47, 35.14], [5.01, 4.37, 34.58], [3.22, 4.54, 33.72], [3.99, 2.91, 32.95], [3.96, 5.58, 32.25], [-1.77, 5.5, 31.53], [2.51, 3.38, 30.57], [-0.18, 2.39, 43.73], [5.81, 2.8, 42.81], [6.52, 1.11, 41.97], [-1.07, 3.82, 41.4], [0.7, 3.64, 40.54], [5.0, 1.66, 39.67], [-0.06, 2.56, 39.12], [5.78, 2.75, 38.26], [6.54, 1.15, 37.39], [-1.06, 3.84, 36.87], [0.71, 3.65, 36.01], [5.02, 1.67, 35.15], [-0.05, 2.57, 34.58], [5.78, 2.73, 33.73], [6.51, 1.11, 32.87], [-1.11, 3.79, 32.28], [0.68, 3.67, 31.41], [4.88, 1.62, 30.58], [2.35, 5.97, 43.73], [0.75, 6.39, 42.81], [1.45, 4.7, 41.97], [3.99, 0.23, 41.4], [5.77, 0.05, 40.54], [-0.06, 5.25, 39.67], [2.48, 6.14, 39.12], [0.71, 6.33, 38.26], [1.47, 4.73, 37.39], [4.0, 0.25, 36.87], [5.78, 0.07, 36.01], [-0.05, 5.26, 35.15], [2.48, 6.16, 34.58], [0.71, 6.31, 33.73], [1.45, 4.69, 32.86], [3.97, 0.19, 32.28], [5.74, 0.07, 31.4], [-0.21, 5.17, 30.55], [2.35, 0.6, 43.73], [0.75, 1.01, 42.81], [-1.08, 6.49, 41.97], [1.46, 2.03, 41.4], [3.23, 1.84, 40.54], [5.01, 7.04, 39.67], [2.47, 0.77, 39.12], [0.71, 0.95, 38.26], [-1.06, 6.53, 37.39], [1.47, 2.04, 36.87], [3.24, 1.86, 36.0], [5.01, 7.06, 35.14], [2.47, 0.78, 34.58], [0.68, 0.95, 33.71], [-1.08, 6.5, 32.93], [1.42, 1.99, 32.25], [3.3, 1.91, 31.58], [4.99, 6.9, 30.56]], "largest_force_eV_per_A": 0.06}, "notes_on_the_results": {"warnings": ["The Fermi level has reached r²SCAN's own valence band, whose carriers hold it back, so the barriers are less sure. The edges are read just behind the relaxed atoms."]}, "run_times": ["structure search with the learned potential PET-MAD and D3 (116 atoms): 168 s on 16 vCPUs (Intel Xeon).", "r²SCAN+rVV10 potentials and edges of a bulk crystal in our DFT code (8 atoms): 7 s on 16 vCPUs (AMD EPYC).", "HSE06 band edges of a bulk crystal in our DFT code (8 atoms): 14 s on 16 vCPUs (AMD EPYC).", "r²SCAN+rVV10 relaxation of a slab in our DFT code, 3 runs (44 to 116 atoms): 63 to 287 s each on 16 vCPUs (Intel Xeon).", "r²SCAN+rVV10 single point of a slab in our DFT code (116 atoms): 428 s on 60 vCPUs (Intel Xeon).", "r²SCAN+rVV10 single point of a slab in our DFT code, 2 runs (44 to 72 atoms): 126 to 224 s each on 16 vCPUs (Intel Xeon)."]}